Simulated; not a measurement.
{"formula": "Sc2IrPd3Si4", "space_group": "P-4m2", "property": "Bader charges", "method": {"name": "r²SCAN, with Bader's analysis of the density", "program": "our DFT code", "known_error": "In our tests on over 100 crystals, our DFT code's and VASP's mean charges of an element differed by 0.01 e in the median, and by about 0.3 e at most, in perchlorates, where our DFT code's match a calculation with all the electrons."}, "notes": ["Sites are numbered by element in the order of the structure's list, and are given only where an element's atoms differ by 0.05 e or more.", "A Bader charge is not an oxidation state: in a salt it's usually smaller, and in an alloy it also counts how the atoms share the space.", "Our own script averages the atoms' charges, and gives any maximum of the density on a bond between two like atoms of a non-metal or metalloid to those atoms.", "Electrons between the atoms, as in an electride, count as an atom's unless the density has a maximum there.", "The values leave out spin–orbit coupling."], "structure": {"cell": {"a": 3.912, "c": 10.401}, "sites": [["Sc", "2g", 0, 0.5, 0.241], ["Pd", "1a", 0, 0, 0], ["Pd", "2g", 0, 0.5, 0.6388], ["Ir", "1b", 0.5, 0.5, 0], ["Si", "1c", 0.5, 0.5, 0.5], ["Si", "1d", 0, 0, 0.5], ["Si", "2g", 0, 0.5, 0.8637]], "relaxed_in": "r²SCAN", "starting_structure": "a guess, made by putting other elements into a known structure and scaling its cell"}, "values": {"mean_charges_e": {"Sc": 1.65, "Ir": -1.65, "Pd": -1.27, "Si": 0.54}, "charges_of_unlike_sites_e": {"Pd1": -0.77, "Pd2": -1.53, "Si1": 0.48, "Si2": 0.49, "Si3": 0.6}, "mean_basin_volumes_Å3": {"Sc": 11.6, "Pd": 20.2, "Ir": 22.0, "Si": 13.4}}, "ground_state": {"method": "r²SCAN", "program": "our DFT code", "energy_above_hull_meV_per_atom": 75, "magnetic_order": "none"}, "run_times": {"this_property": ["Our DFT code, r²SCAN single point with Bader charges (10 atoms, 588 k-points): 38 s on 4 vCPUs (AMD EPYC)."]}}